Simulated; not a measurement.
{"material": "Fd-3m LuIr₂(100) on I-42m Zr₃GeO₈(001)", "family": "metals on semiconductors and insulators", "design": {"substrate": "Zr3GeO8", "film": "LuIr2", "fit": 1}, "method": "One abrupt interface between two stoichiometric slabs in vacuum, at 0 K, with the film strained to the substrate. Indices are on the axes of each space group's standard setting. Each crystal was relaxed beforehand in r²SCAN+rVV10 in VASP. The learned potential PET-MAD ranked its faces and endings, and with D3 chose the arrangement, and but for magnetic metals and some other magnets set the film's thinning and inner displacements and each slab's far face, which DFT holds as they are. r²SCAN+rVV10 in our DFT code (PAW, 480 eV, dipole correction) relaxed up to 6 Å on each side of the interface, and the same atoms of each slab alone, for up to three pairs of endings. The values are those of the pair with the highest work of separation less the cost of its two cuts, which is the potential's less what the bare slabs gain in DFT. Band edges are those of the unstrained bulk crystals in HSE06, plus any spin–orbit shift from r²SCAN in VASP, lined up by the atoms' potentials in each slab's middle, and followed to the interface along any field there.", "check_against_measurements": {"summary": "The barriers were compared with published measurements on 249 pairs, whatever face was measured and with a pair's two barriers related by its measured gap, and were 0.45 eV off for electrons and 0.53 for holes (root mean square), with the largest misses on wide gaps. Their differences between two substrates under one metal beat predicting none, though for electrons only narrowly without the gaps of over 5 eV, but those between two metals on one substrate didn't: they were 0.44 eV off against 0.38, though 70% of those measured at 0.2 eV or more had the right sign. The works were compared with those of 62 pairs, mostly from liquid drops on ceramics or glass and then raised by 28% (the median by which the solid metals' calculated surface energies exceed their liquids' measured surface tensions), and were 0.76 J/m² too high on average, most of all on nitrides, SiC and diamond, and their differences were worse than predicting none (1.04 against 0.54 J/m²). The dipole is unchecked. Where two metals' barriers were calculated to differ by 0.65 eV or more, the measured difference was typically a third of that, so a ranking of metals is the calculation's, and may not hold in real contacts. The 25 electron barriers that were calculated at 0.6 eV or less, with 1.5 eV or more for holes, were 0.5 eV too low on average. About a fifth of the library was added after this comparison: most of its magnets, ordered alloys and semimetals, every crystal of over 24 atoms, and those with Pr, Nd or a noble gas. Eleven electron barriers with those metals, seven of them Cr's, were then 0.77 eV off, or 0.43 without Cr on BN, which was 2.2 eV too low. Three more were stopped unfinished.", "properties": {"electron barrier": {"bar": "missed, with an error in a change of substrate of 0.63 eV, against a bar of 0.40 and 1.31 for predicting no change", "least_change_taken_as_resolved": "0.65 eV"}, "hole barrier": {"bar": "missed, with an error in a change of substrate of 0.80 eV, against a bar of 0.40 and 1.71 for predicting no change", "least_change_taken_as_resolved": "0.8 eV"}}, "failed": {"a barrier's change between two metals on one substrate": "an error of 0.44 eV, against a bar of 0.40 and 0.38 for predicting no change", "work of separation": "an error in a change of 1.04 J/m², against a bar of 0.45 and 0.54 for predicting no change"}}, "known_limit": "Against measurements of liquid metals on crystals with a gap, this method's works of separation did worse than predicting no change. They are those of ideal, clean faces, and can be many times the measured ones, above all on diamond, SiC and nitrides. Where our DFT code holds a lanthanide's 4f shell in the core, it uses pslibrary's PAW files with an added f projector. That projector was set by agreement with VASP, so a repeat in VASP isn't wholly independent. Our DFT code often warns that a k-mesh, which is shifted off Γ, lacks the crystal's symmetry. For 107 bulk crystals with that warning, the HSE06 gaps were within 0.1 eV of VASP's. Its effect on the slabs is untested.", "warnings": ["The 4f electrons of Lu are held in the core, as for a trivalent atom, by pslibrary's PAW files with an added f projector that was set by agreement with VASP.", "Nothing tests how far the two crystals would react in time, or whether this interface could be grown. Other faces, endings or oxygen contents can give very different values."], "caution": "Some of these results are doubtful; see the notes after them.", "substrate": {"formula": "Zr3GeO8", "space_group": "I-42m", "lattice_lengths_A": [5.009, 5.009, 10.454], "face": "(001)", "cells_in_the_ending": 1, "outer_planes_before_relaxing": "O₂, ZrGe at 0.9 Å, O₂ at 1.9 Å, O₂ at 2.6 Å", "on_the_relaxed_bare_face": "each element's outermost atom lies at a depth of 0.0 Å for O, 0.7 Å for Ge and 0.9 Å for Zr", "hse06_gap_eV": 5.72, "r2scan_rvv10_gap_without_spin_orbit_coupling_eV": 4.58, "spin_orbit_coupling_included": true, "bare_ionisation_energy_eV": 8.66, "bare_electron_affinity_eV": 2.94}, "film": {"formula": "LuIr2", "space_group": "Fd-3m", "lattice_lengths_A": [7.431, 7.431, 7.431], "face": "(100)", "cells_in_the_ending": 1, "outer_planes_before_relaxing": "Ir, Lu at 0.9 Å, Ir₂ at 1.9 Å, Lu at 2.8 Å (the cut goes through a plane of Ir₂, and leaves it partly filled, with Ir)", "on_the_relaxed_bare_face": "each element's outermost atom lies at a depth of 0.0 Å for Ir and 0.6 Å for Lu", "note": "The lattice lengths are the unstrained crystal's, and the bare levels the strained film's.", "bare_work_function_eV": 4.0}, "fit": "1 cell of LuIr₂(100) on 1 of Zr₃GeO₈(001), with [01-1] along [100], in 25.1 Å² and 69 atoms; the film is strained by −4.7% and −4.7% in the plane and +6.0% along its normal", "values": {"electron_barrier_eV": 1.92, "hole_barrier_eV": 3.8, "work_of_separation_J_per_m2": 2.79, "shortest_distance_across_A": 2.06, "interface_dipole_eV": -0.86}, "standard_errors": {}, "definitions": {"electron_barrier_eV": "The substrate's conduction edge less the Fermi level.", "hole_barrier_eV": "The Fermi level less the substrate's valence edge.", "work_of_separation_J_per_m2": "The energy to part the interface into two relaxed slabs, with the film still strained.", "shortest_distance_across_A": "The shortest distance between an atom of the substrate and one of the film.", "interface_dipole_eV": "How far joining raises the film's levels against the substrate's, from where a common vacuum level puts them."}, "search": ["the learned potential PET-MAD, with D3's dispersion, relaxed 48 placings of 6 pairs of endings, and has a work of separation of 2.62 J/m² for this one", "Zr₃GeO₈ ends, before relaxing and in one cell of its face, in O₂, ZrGe at 0.9 Å, O₂ at 1.9 Å, O₂ at 2.6 Å", "LuIr₂ ends, before relaxing and in one cell of its face, in Ir, Lu at 0.9 Å, Ir₂ at 1.9 Å, Lu at 2.8 Å (the cut goes through a plane of Ir₂, and leaves it partly filled, with Ir)"], "other_endings": ["in the same DFT with LuIr₂ ending in Lu, Ir₂ at 0.9 Å, Lu at 1.9 Å, Ir₂ at 2.8 Å, which ranks 0.40 J/m² behind: electron barrier 1.25 eV, hole barrier 4.47 eV, dipole −0.87 eV and work of separation 2.06 J/m², with a bare work function of 3.32 eV for LuIr₂ and Lu–O nearest across (its joined cell's furthest atom, of O, moved 0.32 Å)", "in the same DFT with LuIr₂ ending in Ir₂, Lu at 0.9 Å, Ir₂ at 1.9 Å, Lu at 2.8 Å, which ranks 0.41 J/m² behind: electron barrier 1.48 eV, hole barrier 4.23 eV, dipole +0.55 eV and work of separation 2.07 J/m², with a bare work function of 4.98 eV for LuIr₂ and Ir–O nearest across (its joined cell's furthest atom, of Lu, moved 0.79 Å)"], "bonding": "shortest distance across 2.06 Å (Ir–O, the film's atom first); contacts within 1.17 times their covalent radii and 0.7 Å of both atoms' shortest: Ir–O 4.0 per nm² at 2.06 Å, Lu–O 8.0 per nm² at 2.08–2.14 Å, Ir–Ge 4.0 per nm² at 2.45 Å", "structure": {"cell_A": [[5.009, 0.0, 0.0], [0.0, 5.009, 0.0], [0.0, 0.0, 50.4]], "symbols": "O O Zr Zr O O O O Zr Ge O O O O Zr Zr O O O O Zr Ge O O O O Zr Zr O O O O Zr Ge O O O O Zr Zr O O O O Zr Ge O O Ir Lu Ir Ir Lu Ir Ir Lu Ir Ir Lu Ir Ir Lu Ir Ir Lu Ir Ir Lu Ir", "substrate_atoms": 48, "positions_from_the_learned_potential_A": [[1.16, 1.18, 7.67], [3.84, 3.85, 7.67], [5.0, 2.51, 8.63], [2.5, 0.01, 8.63], [3.5, 1.51, 9.52], [1.5, 3.51, 9.52], [1.07, 1.08, 10.35], [3.94, 3.93, 10.35], [2.5, 2.51, 11.23], [5.01, 0.0, 11.26], [1.08, 3.93, 12.17], [3.93, 1.08, 12.17], [3.49, 3.49, 12.91], [1.52, 1.52, 12.91], [2.5, 0.0, 13.86], [0.0, 2.5, 13.86], [0.99, 4.02, 14.82], [4.02, 0.99, 14.82], [3.57, 3.57, 15.54], [1.44, 1.44, 15.54], [0.0, 0.0, 16.48], [2.5, 2.5, 16.48], [3.57, 1.44, 17.41], [1.44, 3.57, 17.41], [0.99, 0.99, 18.14], [4.02, 4.02, 18.14], [0.0, 2.5, 19.09], [2.5, 0.0, 19.09], [3.49, 1.52, 20.04], [1.52, 3.49, 20.04], [1.07, 1.07, 20.77], [3.94, 3.94, 20.77], [2.5, 2.5, 21.7], [0.0, 0.0, 21.7], [1.09, 3.95, 22.63], [3.94, 1.04, 22.67], [3.49, 3.49, 23.39], [1.51, 1.56, 23.42], [2.5, 4.99, 24.27], [0.03, 2.55, 24.34], [0.77, 4.31, 25.13], [3.69, 1.29, 25.28], [3.25, 3.87, 26.19], [1.01, 1.91, 26.27], [4.75, 0.23, 26.72], [2.17, 2.88, 27.36], [4.22, 0.84, 28.53], [1.15, 4.29, 27.91], [3.83, 0.66, 42.73], [2.97, 3.17, 42.15], [0.53, 1.89, 41.17], [0.53, 4.46, 41.18], [3.02, 0.67, 40.17], [1.86, 3.18, 39.3], [4.37, 3.18, 39.21], [0.56, 0.68, 38.22], [3.07, 4.43, 37.27], [3.08, 1.93, 37.27], [0.57, 3.18, 36.29], [4.31, 0.65, 35.29], [1.81, 0.69, 35.31], [3.06, 3.21, 34.33], [0.53, 2.09, 33.47], [0.62, 4.61, 33.21], [3.12, 0.67, 32.29], [1.79, 3.09, 31.42], [4.29, 3.2, 31.48], [0.81, 0.29, 29.79], [3.01, 2.13, 29.53]], "relaxed_positions_A": [[1.16, 1.18, 7.67], [3.84, 3.85, 7.67], [5.0, 2.51, 8.63], [2.5, 0.01, 8.63], [3.5, 1.51, 9.52], [1.5, 3.51, 9.52], [1.07, 1.08, 10.35], [3.94, 3.93, 10.35], [2.5, 2.51, 11.23], [5.01, 0.0, 11.26], [1.08, 3.93, 12.17], [3.93, 1.08, 12.17], [3.49, 3.49, 12.91], [1.52, 1.52, 12.91], [2.5, 0.0, 13.86], [0.0, 2.5, 13.86], [0.99, 4.02, 14.82], [4.02, 0.99, 14.82], [3.57, 3.57, 15.54], [1.44, 1.44, 15.54], [0.0, 0.0, 16.48], [2.5, 2.5, 16.48], [3.57, 1.44, 17.41], [1.44, 3.57, 17.41], [0.99, 0.99, 18.14], [4.02, 4.02, 18.14], [0.0, 2.5, 19.09], [2.5, 0.0, 19.09], [3.49, 1.52, 20.04], [1.52, 3.49, 20.04], [1.07, 1.07, 20.77], [3.94, 3.94, 20.77], [2.5, 2.5, 21.7], [0.0, 0.0, 21.7], [1.11, 3.96, 22.6], [3.93, 1.04, 22.65], [3.51, 3.49, 23.36], [1.51, 1.58, 23.42], [2.51, 4.98, 24.26], [0.03, 2.57, 24.37], [0.79, 4.32, 25.11], [3.72, 1.27, 25.27], [3.32, 3.83, 26.1], [0.99, 1.94, 26.29], [4.78, 0.22, 26.73], [2.26, 2.86, 27.33], [4.26, 0.5, 28.62], [1.3, 4.32, 27.83], [3.99, 0.65, 42.67], [3.13, 3.16, 42.09], [0.69, 1.88, 41.11], [0.69, 4.44, 41.12], [3.18, 0.66, 40.11], [2.03, 3.17, 39.23], [4.53, 3.17, 39.14], [0.72, 0.66, 38.16], [3.23, 4.42, 37.21], [3.24, 1.92, 37.21], [0.73, 3.17, 36.23], [4.47, 0.67, 35.25], [1.97, 0.67, 35.25], [3.23, 3.13, 34.22], [0.69, 1.89, 33.25], [0.75, 4.43, 33.29], [3.27, 0.57, 32.23], [1.96, 3.08, 31.36], [4.46, 3.08, 31.35], [0.98, 0.2, 29.75], [3.18, 2.04, 29.45]], "largest_force_eV_per_A": 0.079}, "notes_on_the_results": {"warnings": ["The joined cell has rearranged, moving an atom of O in Zr₃GeO₈ by 1.4 Å, and another search could end elsewhere.", "The crystals have begun to react or mix, and the values include that. These atoms have lost at least half of their shortest bonds to their own crystal, and are bonded to the other: 1 O of Zr₃GeO₈ (from Ge to Ir)."]}, "run_times": ["structure search with the learned potential PET-MAD and D3 (69 atoms): 259 s on 16 vCPUs (AMD EPYC).", "r²SCAN+rVV10 potentials and edges of a bulk crystal in our DFT code (12 atoms): 9 s on 16 vCPUs (Intel Xeon).", "HSE06 band edges of a bulk crystal in our DFT code (12 atoms): 13 s on 16 vCPUs (AMD EPYC).", "r²SCAN+rVV10 relaxation of a slab in our DFT code, 6 runs (21 to 69 atoms): 68 to 2,606 s each on 16 vCPUs (AMD EPYC, Intel Xeon).", "r²SCAN+rVV10 single point of a slab in our DFT code, 6 runs (21 to 69 atoms): 25 to 973 s each on 16 vCPUs (AMD EPYC, Intel Xeon).", "r²SCAN+rVV10 relaxation of a slab in our DFT code (48 atoms): 42 s on 16 vCPUs (Intel Xeon).", "r²SCAN+rVV10 single point of a slab in our DFT code (48 atoms): 36 s on 16 vCPUs (AMD EPYC)."]}